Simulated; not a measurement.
{"material": "P-42₁m BaTe₃(101) on F-43m BeSe(110)", "family": "junctions of semiconductors and insulators", "design": {"substrate": "BeSe", "film": "BaTe3", "fit": 1}, "method": "One abrupt interface between two stoichiometric slabs in vacuum, at 0 K, with the film strained to the substrate. Indices are on the axes of each space group's standard setting. Each crystal was relaxed beforehand in r²SCAN+rVV10 in VASP. The learned potential PET-MAD ranked its faces and endings, and with D3 chose the arrangement, and but for magnetic metals and some other magnets set the film's thinning and inner displacements and each slab's far face, which DFT holds as they are. r²SCAN+rVV10 in our DFT code (PAW, 480 eV, dipole correction) relaxed up to 6 Å on each side of the interface, and the same atoms of each slab alone, for up to three pairs of endings. The values are those of the pair with the highest work of separation less the cost of its two cuts, which is the potential's less what the bare slabs gain in DFT. Band edges are those of the unstrained bulk crystals in HSE06, plus any spin–orbit shift from r²SCAN in VASP, lined up by the atoms' potentials in each slab's middle, and followed to the interface along any field there.", "check_against_measurements": {"summary": "The valence offsets were compared with published measurements on 103 pairs, whatever face was measured, and the conduction offsets on 40, many of them derived from measured gaps. They were 0.91 and 0.93 eV off (root mean square). Half of the valence offsets were within 0.38 eV, but 19 missed by over 1 eV, and the worst by 3.9 eV. Sorted afterwards, those with a face that is said to be made neutral by a partly filled plane, or with a warning of a field, did no better than predicting no change, and those with a gap of over 6 eV were about 1.2 eV off. The work and the dipole are unchecked. About a fifth of the library was added after this comparison: most of its magnets, ordered alloys and semimetals, every crystal of over 24 atoms, and those with Pr, Nd or a noble gas.", "properties": {"valence offset": {"bar": "missed, with a mean error in a change of 0.92 eV, against a bar of 0.35 and 1.76 for predicting no change", "least_change_taken_as_resolved": "0.95 eV"}, "conduction offset": {"bar": "missed, with a mean error in a change of 0.70 eV, against a bar of 0.35 and 1.42 for predicting no change", "least_change_taken_as_resolved": "0.95 eV"}}}, "known_limit": "Our DFT code often warns that a k-mesh, which is shifted off Γ, lacks the crystal's symmetry. For 107 bulk crystals with that warning, the HSE06 gaps were within 0.1 eV of VASP's. Its effect on the slabs is untested.", "warnings": ["Nothing tests how far the two crystals would react in time, or whether this interface could be grown. Other faces, endings or oxygen contents can give very different values."], "caution": "Some of these results are doubtful; see the notes after them.", "substrate": {"formula": "BeSe", "space_group": "F-43m", "lattice_lengths_A": [5.156, 5.156, 5.156], "face": "(110)", "cells_in_the_ending": 1, "outer_planes_before_relaxing": "BeSe, BeSe at 1.8 Å", "on_the_relaxed_bare_face": "each element's outermost atom lies at a depth of 0.0 Å for Se and 0.5 Å for Be", "hse06_gap_eV": 3.34, "r2scan_rvv10_gap_without_spin_orbit_coupling_eV": 3.06, "spin_orbit_coupling_included": true, "bare_ionisation_energy_eV": 6.39, "bare_electron_affinity_eV": 3.05}, "film": {"formula": "BaTe3", "space_group": "P-42_1m", "lattice_lengths_A": [7.971, 7.971, 4.426], "face": "(101)", "cells_in_the_ending": 1, "outer_planes_before_relaxing": "Te, Ba at 0.8 Å, Te at 1.2 Å, Te at 1.6 Å", "on_the_relaxed_bare_face": "each element's outermost atom lies at a depth of 0.0 Å for Te and 1.1 Å for Ba", "note": "The lattice lengths are the unstrained crystal's, and the bare levels the strained film's.", "hse06_gap_eV": 1.38, "r2scan_rvv10_gap_without_spin_orbit_coupling_eV": 1.07, "spin_orbit_coupling_included": true, "bare_ionisation_energy_eV": 5.11, "bare_electron_affinity_eV": 3.73}, "fit": "2 cells of BaTe₃(101) on 8 of BeSe(110), with [11-1] along [3-3-2], in 150.4 Å² and 256 atoms; the film is strained by +4.8% and −1.3% in the plane and −0.3% along its normal", "values": {"valence_offset_eV": 0.94, "conduction_offset_eV": -1.01, "work_of_separation_J_per_m2": 0.33, "shortest_distance_across_A": 2.49, "interface_dipole_eV": -0.33, "alignment": "straddling (type I), with the lower conduction edge in BaTe₃ and the higher valence edge in BaTe₃"}, "standard_errors": {}, "definitions": {"valence_offset_eV": "The film's valence edge less the substrate's.", "conduction_offset_eV": "The film's conduction edge less the substrate's.", "work_of_separation_J_per_m2": "The energy to part the interface into two relaxed slabs, with the film still strained.", "shortest_distance_across_A": "The shortest distance between an atom of the substrate and one of the film.", "interface_dipole_eV": "How far joining raises the film's levels against the substrate's, from where a common vacuum level puts them."}, "search": ["the learned potential PET-MAD, with D3's dispersion, relaxed 32 placings, and has a work of separation of 0.37 J/m² for this one", "BeSe ends, before relaxing and in one cell of its face, in BeSe, BeSe at 1.8 Å", "BaTe₃ ends, before relaxing and in one cell of its face, in Te, Ba at 0.8 Å, Te at 1.2 Å, Te at 1.6 Å"], "other_endings": [], "bonding": "shortest distance across 2.49 Å (Te–Be, the film's atom first); contacts within 1.17 times their covalent radii and 0.7 Å of both atoms' shortest: Te–Be 1.3 per nm² at 2.49–2.53 Å, Ba–Se 2.0 per nm² at 3.40–3.50 Å, Ba–Be 0.7 per nm² at 3.63 Å", "structure": {"cell_A": [[-10.936, -5.156, 0.0], [7.291, -10.311, 0.0], [0.0, 0.0, 56.0]], "symbols": "Be Se Be Se Be Se Be Se Be Se Be Se Be Se Be Se Be Se Be Se Be Se Be Se Be Se Be Se Be Se Be Se Be Se Be Se Be Se Be Se Be Se Be Se Be Se Be Se Be Se Be Se Be Se Be Se Be Se Be Se Be Se Be Se Be Se Be Se Be Se Be Se Be Se Be Se Be Se Be Se Be Se Be Se Be Se Be Se Be Se Be Se Be Se Be Se Be Se Be Se Be Se Be Se Be Se Be Se Be Se Be Se Be Se Be Se Be Se Be Se Be Se Be Se Be Se Be Se Be Se Be Se Be Se Be Se Be Se Be Se Be Se Be Se Be Se Be Se Be Se Be Se Be Se Be Se Be Se Be Se Te Ba Te Te Te Te Ba Te Te Ba Te Te Te Te Ba Te Te Ba Te Te Te Te Ba Te Te Ba Te Te Te Te Ba Te Te Ba Te Te Te Te Ba Te Te Ba Te Te Te Te Ba Te Te Ba Te Te Te Te Ba Te Te Ba Te Te Te Te Ba Te Te Ba Te Te Te Te Ba Te Te Ba Te Te Te Te Ba Te Te Ba Te Te Te Te Ba Te Te Ba Te Te Te Te Ba Te", "substrate_atoms": 160, "positions_from_the_learned_potential_A": [[-5.47, -2.95, 7.9], [-7.29, -3.95, 7.35], [-7.29, -5.14, 9.23], [1.82, -11.6, 9.29], [-5.47, -2.58, 11.12], [-7.29, -3.88, 11.1], [-7.29, -5.16, 12.92], [1.82, -11.6, 12.92], [1.82, -12.89, 14.74], [-7.29, -3.87, 14.74], [-7.29, -5.16, 16.56], [1.82, -11.6, 16.56], [-5.47, -2.58, 18.39], [-7.29, -3.87, 18.39], [-7.3, -5.15, 20.18], [1.81, -11.59, 20.21], [1.8, -12.88, 22.04], [-7.32, -3.83, 22.0], [-7.36, -5.45, 23.39], [1.82, -11.65, 23.93], [-1.82, -8.1, 7.9], [-3.64, -9.1, 7.35], [-3.64, -10.3, 9.23], [-1.82, -6.44, 9.29], [-1.82, -7.74, 11.12], [-3.64, -9.03, 11.1], [-3.65, -10.31, 12.92], [-1.82, -6.44, 12.92], [-1.82, -7.73, 14.74], [-3.65, -9.02, 14.74], [-3.65, -10.31, 16.56], [-1.82, -6.44, 16.56], [-1.82, -7.73, 18.39], [-3.65, -9.02, 18.39], [-3.64, -10.3, 20.21], [-1.82, -6.45, 20.22], [-1.84, -7.7, 22.09], [-3.63, -9.02, 22.07], [-3.59, -10.42, 23.83], [-1.78, -6.37, 23.96], [-1.82, -2.95, 7.9], [-3.64, -3.95, 7.35], [-3.64, -5.14, 9.23], [-1.82, -1.28, 9.29], [-1.82, -2.58, 11.12], [-3.64, -3.88, 11.1], [-3.65, -5.16, 12.92], [-1.82, -1.29, 12.92], [-1.82, -2.58, 14.74], [-3.65, -3.87, 14.74], [-3.65, -5.16, 16.56], [-1.82, -1.29, 16.56], [-1.82, -2.58, 18.39], [-3.65, -3.87, 18.39], [-3.66, -5.19, 20.15], [-1.83, -1.29, 20.19], [-1.85, -2.62, 21.97], [-3.68, -3.87, 21.95], [-3.61, -5.44, 23.38], [-1.9, -1.5, 23.83], [1.82, -8.1, 7.9], [0.0, -9.1, 7.35], [0.0, -10.3, 9.23], [1.82, -6.44, 9.29], [1.82, -7.74, 11.12], [0.0, -9.03, 11.1], [0.0, -10.31, 12.92], [1.82, -6.44, 12.92], [1.82, -7.73, 14.74], [0.0, -9.02, 14.74], [0.0, -10.31, 16.56], [1.82, -6.44, 16.56], [1.82, -7.73, 18.39], [0.0, -9.02, 18.39], [-0.03, -10.31, 20.19], [1.83, -6.45, 20.2], [1.81, -7.74, 22.04], [-0.02, -9.01, 22.05], [-0.06, -10.66, 23.45], [1.82, -6.51, 23.89], [1.82, -2.95, 7.9], [0.0, -3.95, 7.35], [0.0, -5.14, 9.23], [-9.11, -6.44, 9.29], [1.82, -2.58, 11.12], [0.0, -3.88, 11.1], [0.0, -5.16, 12.92], [-9.11, -6.44, 12.92], [-9.11, -7.73, 14.74], [0.0, -3.87, 14.74], [0.0, -5.16, 16.56], [-9.11, -6.44, 16.56], [1.82, -2.58, 18.39], [0.0, -3.87, 18.39], [0.01, -5.16, 20.17], [-9.11, -6.44, 20.21], [-9.11, -7.68, 22.07], [0.02, -3.82, 21.97], [0.05, -5.42, 23.38], [-9.11, -6.52, 23.97], [-1.82, -13.26, 7.9], [-3.64, -14.26, 7.35], [-3.64, -15.46, 9.23], [-1.82, -11.6, 9.29], [-1.82, -12.89, 11.12], [-3.64, -14.19, 11.1], [-10.94, -5.16, 12.92], [-1.82, -11.6, 12.92], [-1.82, -12.89, 14.74], [-3.65, -14.18, 14.74], [-10.94, -5.16, 16.56], [-1.82, -11.6, 16.56], [-1.82, -12.89, 18.39], [-3.65, -14.18, 18.39], [-3.65, -15.46, 20.21], [-1.84, -11.61, 20.22], [-1.88, -12.86, 22.09], [-3.66, -14.22, 22.06], [-0.11, -0.14, 23.82], [-1.82, -11.72, 23.96], [5.47, -8.1, 7.9], [3.65, -9.1, 7.35], [3.65, -10.3, 9.23], [-5.47, -11.6, 9.29], [5.47, -7.74, 11.12], [3.65, -9.03, 11.1], [3.65, -10.31, 12.92], [-5.47, -11.6, 12.92], [5.47, -7.73, 14.74], [3.65, -9.02, 14.74], [3.65, -10.31, 16.56], [-5.47, -11.6, 16.56], [-5.47, -12.89, 18.39], [3.65, -9.02, 18.39], [3.65, -10.31, 20.17], [-5.46, -11.6, 20.22], [-5.42, -12.86, 22.08], [3.66, -9.0, 21.99], [3.64, -10.7, 23.28], [-5.45, -11.66, 23.96], [-5.47, -8.1, 7.9], [-7.29, -9.1, 7.35], [-7.29, -10.3, 9.23], [-5.47, -6.44, 9.29], [-5.47, -7.74, 11.12], [-7.29, -9.03, 11.1], [-7.29, -10.31, 12.92], [-5.47, -6.44, 12.92], [-5.47, -7.73, 14.74], [-7.29, -9.02, 14.74], [-7.29, -10.31, 16.56], [-5.47, -6.44, 16.56], [-5.47, -7.73, 18.39], [-7.29, -9.02, 18.39], [-7.28, -10.32, 20.18], [-5.48, -6.46, 20.2], [-5.44, -7.74, 22.03], [-7.28, -9.0, 22.04], [3.66, -5.58, 23.34], [-5.47, -6.43, 23.89], [3.38, -5.23, 48.65], [-3.29, -4.88, 47.52], [-3.63, -9.0, 47.24], [-0.41, -7.38, 47.1], [-0.22, -3.49, 46.77], [2.17, -6.44, 46.46], [1.3, -10.48, 46.01], [-4.15, -7.26, 45.1], [-3.82, -3.13, 44.67], [-1.06, -5.71, 43.96], [-1.69, -9.69, 43.46], [1.67, -8.19, 43.17], [1.89, -4.06, 42.88], [-4.89, -4.63, 42.56], [-5.52, -8.56, 42.09], [-2.01, -7.92, 41.3], [-1.76, -3.83, 40.92], [1.03, -6.31, 40.14], [0.42, -10.31, 39.6], [-5.3, -6.22, 39.31], [-6.9, -9.82, 39.02], [-2.74, -5.24, 38.7], [-3.37, -9.17, 38.23], [0.14, -8.53, 37.44], [0.38, -4.44, 37.06], [3.18, -6.91, 36.29], [2.57, -10.91, 35.75], [-3.15, -6.83, 35.46], [-2.93, -2.7, 35.16], [-0.59, -5.84, 34.84], [-1.23, -9.78, 34.37], [2.29, -9.13, 33.59], [2.53, -5.04, 33.2], [-3.79, -4.94, 32.43], [-4.4, -8.94, 31.89], [-1.0, -7.44, 31.6], [-0.83, -3.3, 31.27], [1.55, -6.46, 31.01], [1.01, -10.37, 30.59], [-4.72, -7.2, 29.66], [-4.4, -3.05, 29.5], [-1.66, -6.66, 27.99], [-2.73, -10.03, 28.13], [1.15, -8.89, 27.41], [0.99, -4.21, 27.31], [2.86, -6.38, 27.21], [3.68, -11.38, 26.8], [-3.53, -8.83, 25.78], [1.56, -12.96, 48.65], [-5.11, -12.62, 47.52], [-1.81, -1.26, 47.24], [-9.52, -4.81, 47.1], [-2.04, -11.23, 46.77], [-6.94, -3.86, 46.46], [-7.81, -7.9, 46.01], [4.96, -9.84, 45.1], [-5.64, -10.87, 44.67], [-2.88, -13.45, 43.96], [0.13, -1.96, 43.46], [-7.45, -5.61, 43.17], [0.07, -11.79, 42.88], [4.23, -7.21, 42.56], [3.59, -11.14, 42.09], [-0.18, -0.19, 41.3], [-3.59, -11.56, 40.92], [-0.8, -14.04, 40.14], [-8.69, -7.73, 39.6], [3.81, -8.8, 39.31], [2.21, -12.4, 39.02], [-4.56, -12.97, 38.7], [-1.55, -1.44, 38.23], [-8.97, -5.95, 37.44], [-1.44, -12.17, 37.06], [-5.94, -4.34, 36.29], [-6.54, -8.33, 35.75], [5.96, -9.41, 35.46], [-4.75, -10.43, 35.16], [-2.41, -13.58, 34.84], [0.6, -2.05, 34.37], [-6.82, -6.56, 33.59], [0.71, -12.78, 33.2], [-5.61, -12.68, 32.43], [4.72, -11.52, 31.89], [-10.12, -4.86, 31.6], [-2.62, -11.07, 31.44], [-7.53, -3.9, 30.98], [-8.31, -7.82, 30.46], [4.41, -9.61, 29.83], [-6.42, -10.72, 29.27], [-3.29, -13.36, 28.81], [-0.13, -1.15, 27.52], [-8.11, -5.36, 27.7], [-0.4, -11.43, 27.53], [-5.28, -4.58, 27.34], [-6.86, -8.23, 26.35], [6.47, -9.28, 25.87]], "relaxed_positions_A": [[-5.47, -2.95, 7.9], [-7.29, -3.95, 7.35], [-7.29, -5.14, 9.23], [1.82, -11.6, 9.29], [-5.47, -2.58, 11.12], [-7.29, -3.88, 11.1], [-7.29, -5.16, 12.92], [1.82, -11.6, 12.92], [1.82, -12.89, 14.74], [-7.29, -3.87, 14.74], [-7.29, -5.16, 16.56], [1.82, -11.6, 16.56], [-5.47, -2.58, 18.39], [-7.29, -3.87, 18.39], [-7.3, -5.15, 20.19], [1.81, -11.6, 20.22], [1.8, -12.89, 22.06], [-7.32, -3.84, 22.01], [-7.36, -5.44, 23.45], [1.82, -11.65, 23.95], [-1.82, -8.1, 7.9], [-3.64, -9.1, 7.35], [-3.64, -10.3, 9.23], [-1.82, -6.44, 9.29], [-1.82, -7.74, 11.12], [-3.64, -9.03, 11.1], [-3.65, -10.31, 12.92], [-1.82, -6.44, 12.92], [-1.82, -7.73, 14.74], [-3.65, -9.02, 14.74], [-3.65, -10.31, 16.56], [-1.82, -6.44, 16.56], [-1.82, -7.73, 18.39], [-3.65, -9.02, 18.39], [-3.64, -10.3, 20.23], [-1.82, -6.45, 20.22], [-1.84, -7.7, 22.1], [-3.63, -9.02, 22.08], [-3.58, -10.4, 23.87], [-1.78, -6.37, 23.94], [-1.82, -2.95, 7.9], [-3.64, -3.95, 7.35], [-3.64, -5.14, 9.23], [-1.82, -1.28, 9.29], [-1.82, -2.58, 11.12], [-3.64, -3.88, 11.1], [-3.65, -5.16, 12.92], [-1.82, -1.29, 12.92], [-1.82, -2.58, 14.74], [-3.65, -3.87, 14.74], [-3.65, -5.16, 16.56], [-1.82, -1.29, 16.56], [-1.82, -2.58, 18.39], [-3.65, -3.87, 18.39], [-3.66, -5.19, 20.16], [-1.83, -1.29, 20.19], [-1.84, -2.62, 21.99], [-3.68, -3.87, 21.96], [-3.63, -5.43, 23.43], [-1.89, -1.5, 23.84], [1.82, -8.1, 7.9], [0.0, -9.1, 7.35], [0.0, -10.3, 9.23], [1.82, -6.44, 9.29], [1.82, -7.74, 11.12], [0.0, -9.03, 11.1], [0.0, -10.31, 12.92], [1.82, -6.44, 12.92], [1.82, -7.73, 14.74], [0.0, -9.02, 14.74], [0.0, -10.31, 16.56], [1.82, -6.44, 16.56], [1.82, -7.73, 18.39], [0.0, -9.02, 18.39], [-0.03, -10.31, 20.2], [1.83, -6.46, 20.21], [1.81, -7.75, 22.05], [-0.02, -9.02, 22.05], [-0.05, -10.64, 23.49], [1.82, -6.51, 23.89], [1.82, -2.95, 7.9], [0.0, -3.95, 7.35], [0.0, -5.14, 9.23], [-9.11, -6.44, 9.29], [1.82, -2.58, 11.12], [0.0, -3.88, 11.1], [0.0, -5.16, 12.92], [-9.11, -6.44, 12.92], [-9.11, -7.73, 14.74], [0.0, -3.87, 14.74], [0.0, -5.16, 16.56], [-9.11, -6.44, 16.56], [1.82, -2.58, 18.39], [0.0, -3.87, 18.39], [0.01, -5.16, 20.18], [-9.11, -6.44, 20.21], [-9.11, -7.67, 22.09], [0.02, -3.82, 21.97], [0.05, -5.39, 23.42], [-9.13, -6.51, 23.98], [-1.82, -13.26, 7.9], [-3.64, -14.26, 7.35], [-3.64, -15.46, 9.23], [-1.82, -11.6, 9.29], [-1.82, -12.89, 11.12], [-3.64, -14.19, 11.1], [-10.94, -5.16, 12.92], [-1.82, -11.6, 12.92], [-1.82, -12.89, 14.74], [-3.65, -14.18, 14.74], [-10.94, -5.16, 16.56], [-1.82, -11.6, 16.56], [-1.82, -12.89, 18.39], [-3.65, -14.18, 18.39], [-3.65, -15.46, 20.23], [-1.84, -11.61, 20.22], [-1.88, -12.87, 22.09], [-3.67, -14.21, 22.07], [-0.1, -0.13, 23.85], [-1.82, -11.73, 23.95], [5.47, -8.1, 7.9], [3.65, -9.1, 7.35], [3.65, -10.3, 9.23], [-5.47, -11.6, 9.29], [5.47, -7.74, 11.12], [3.65, -9.03, 11.1], [3.65, -10.31, 12.92], [-5.47, -11.6, 12.92], [5.47, -7.73, 14.74], [3.65, -9.02, 14.74], [3.65, -10.31, 16.56], [-5.47, -11.6, 16.56], [-5.47, -12.89, 18.39], [3.65, -9.02, 18.39], [3.65, -10.31, 20.18], [-5.46, -11.6, 20.22], [-5.42, -12.86, 22.1], [3.66, -9.0, 22.01], [3.65, -10.7, 23.31], [-5.45, -11.64, 23.97], [-5.47, -8.1, 7.9], [-7.29, -9.1, 7.35], [-7.29, -10.3, 9.23], [-5.47, -6.44, 9.29], [-5.47, -7.74, 11.12], [-7.29, -9.03, 11.1], [-7.29, -10.31, 12.92], [-5.47, -6.44, 12.92], [-5.47, -7.73, 14.74], [-7.29, -9.02, 14.74], [-7.29, -10.31, 16.56], [-5.47, -6.44, 16.56], [-5.47, -7.73, 18.39], [-7.29, -9.02, 18.39], [-7.28, -10.32, 20.19], [-5.48, -6.46, 20.21], [-5.44, -7.74, 22.06], [-7.29, -9.0, 22.04], [3.66, -5.55, 23.37], [-5.49, -6.44, 23.91], [3.37, -5.25, 48.71], [-3.3, -4.91, 47.58], [-3.64, -9.02, 47.31], [-0.42, -7.41, 47.17], [-0.23, -3.52, 46.84], [2.16, -6.46, 46.52], [1.29, -10.5, 46.07], [-4.16, -7.28, 45.16], [-3.83, -3.15, 44.73], [-1.06, -5.74, 44.03], [-1.7, -9.71, 43.53], [1.66, -8.21, 43.24], [1.88, -4.08, 42.94], [-4.9, -4.65, 42.62], [-5.53, -8.59, 42.15], [-2.02, -7.94, 41.37], [-1.77, -3.85, 40.98], [1.02, -6.33, 40.21], [0.41, -10.33, 39.67], [-5.31, -6.24, 39.38], [-6.91, -9.85, 39.08], [-2.75, -5.26, 38.76], [-3.38, -9.19, 38.29], [0.13, -8.55, 37.51], [0.37, -4.46, 37.12], [3.17, -6.94, 36.35], [2.56, -10.94, 35.81], [-3.16, -6.85, 35.52], [-2.94, -2.72, 35.23], [-0.6, -5.87, 34.9], [-1.24, -9.8, 34.43], [2.28, -9.16, 33.65], [2.52, -5.07, 33.26], [-3.8, -4.97, 32.49], [-4.41, -8.96, 31.95], [-1.01, -7.46, 31.66], [-0.86, -3.32, 31.3], [1.55, -6.48, 31.07], [1.0, -10.41, 30.62], [-4.73, -7.23, 29.73], [-4.41, -3.1, 29.52], [-1.57, -6.62, 28.16], [-2.73, -10.05, 28.21], [1.15, -8.94, 27.42], [1.06, -4.24, 27.23], [2.9, -6.41, 27.19], [3.68, -11.41, 26.87], [-3.35, -8.81, 25.82], [1.55, -12.99, 48.71], [-5.12, -12.64, 47.58], [-1.82, -1.29, 47.31], [-9.53, -4.83, 47.17], [-2.05, -11.25, 46.84], [-6.95, -3.88, 46.52], [-7.82, -7.92, 46.07], [4.95, -9.86, 45.16], [-5.65, -10.89, 44.73], [-2.89, -13.47, 44.03], [0.12, -1.98, 43.53], [-7.46, -5.64, 43.24], [0.06, -11.82, 42.94], [4.22, -7.23, 42.62], [3.58, -11.16, 42.15], [-0.19, -0.21, 41.37], [-3.6, -11.58, 40.98], [-0.81, -14.06, 40.21], [-8.7, -7.75, 39.67], [3.8, -8.82, 39.38], [2.2, -12.42, 39.08], [-4.57, -12.99, 38.76], [-1.56, -1.46, 38.29], [-8.98, -5.97, 37.51], [-1.45, -12.19, 37.12], [-5.95, -4.36, 36.35], [-6.55, -8.36, 35.81], [5.95, -9.43, 35.52], [-4.76, -10.45, 35.23], [-2.42, -13.6, 34.9], [0.59, -2.07, 34.43], [-6.83, -6.58, 33.65], [0.7, -12.8, 33.26], [-5.62, -12.7, 32.49], [4.71, -11.54, 31.95], [-10.13, -4.88, 31.66], [-2.64, -11.08, 31.47], [-7.55, -3.92, 31.04], [-8.34, -7.83, 30.53], [4.41, -9.65, 29.88], [-6.44, -10.77, 29.3], [-3.26, -13.4, 28.86], [-0.11, -1.13, 27.55], [-8.08, -5.36, 27.68], [-0.43, -11.44, 27.54], [-5.22, -4.56, 27.3], [-6.66, -8.24, 26.55], [6.46, -9.26, 25.91]], "largest_force_eV_per_A": 0.05}, "notes_on_the_results": {"warnings": ["The joined cell has rearranged, moving an atom of Te in BaTe₃ by 1.3 Å, and another search could end elsewhere."]}, "run_times": ["structure search with the learned potential PET-MAD and D3 (256 atoms): 604 s on 16 vCPUs (AMD EPYC).", "r²SCAN+rVV10 potentials and edges of a bulk crystal in our DFT code, 2 runs (2 to 8 atoms): 5 to 6 s each on 16 vCPUs (AMD EPYC, Intel Xeon).", "HSE06 band edges of a bulk crystal in our DFT code, 2 runs (2 to 8 atoms): 9 to 32 s each on 16 vCPUs (AMD EPYC, Intel Xeon).", "r²SCAN+rVV10 relaxation of a slab in our DFT code, 3 runs (96 to 256 atoms): 399 to 2,310 s each on 16 vCPUs (Intel Xeon).", "r²SCAN+rVV10 single point of a slab in our DFT code, 3 runs (96 to 256 atoms): 88 to 468 s each on 16 vCPUs (AMD EPYC, Intel Xeon)."]}